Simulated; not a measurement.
{"formula": "LiAcSiO4", "space_group": "Pnma", "property": "orbital make-up of the electronic states", "method": {"name": "r²SCAN, with Löwdin's projections of the states", "program": "our DFT code", "known_error": "In our tests on 61 crystals, our DFT code and VASP agreed within 0.05 eV on a centre and 1 point on a share nine times in ten, but another choice of orbitals often changes a share by 10 to 60% of itself, and typically moves a centre by 0.1 eV, or by 0.3 for an early metal's d and 0.7 for a metal's p."}, "notes": ["Our DFT code projects the states on free atoms' orbitals, made orthogonal by Löwdin's method, and our own script averages over energy, so counts and shares are approximate.", "A shell's centre is the mean energy of the middle 80% of its filled states, over all its element's atoms, and its marks are the means around their 10% and 90% points. Its count includes its share of the bonds, so a formally empty shell has one too.", "What a shell has below the lowest energy that is counted, as in the 2s bands of N, O and F, is left out, so its count can be short.", "Energies are from the valence-band top, and states are counted down to −12 eV. A shell may have gaps between its marks, so its centre is a mean and needn't be a level. Weight in a distant band can pull a mark far out, and the centre too.", "The shares of the highest filled and the lowest empty state are means over any states that are degenerate with them. Those within 0.3 eV can differ, since a flatter band nearby can outweigh that state.", "The d shell of Ac is wide enough to take in part of the neighbours' states, so its weight in the filled states can be too high.", "The f shell of Ac is empty in the free atom, so its count is mixed in from other states, and its weight in the filled states depends much on the projection.", "r²SCAN puts the empty f levels of Ac too low, so their share of the lowest empty states can be too high.", "The values leave out spin–orbit coupling.", "The remaining notes are on the crystal's structure and ground state.", "The gap in r²SCAN is typically 20 to 30% too narrow, by our tests."], "caution": "Some of these results are doubtful; see the notes after them.", "values": {"filled_shells": {"Ac 6d": {"electrons_per_atom": 1.0, "centre_eV": -2.47, "lower_mark_eV": -4.4, "upper_mark_eV": -0.8}, "Ac 5f": {"electrons_per_atom": 0.4, "centre_eV": -1.94, "lower_mark_eV": -4.4, "upper_mark_eV": -0.4}, "Si 3p": {"electrons_per_atom": 0.9, "centre_eV": -3.47, "lower_mark_eV": -4.1, "upper_mark_eV": -2.3}, "O 2p": {"electrons_per_atom": 5.0, "centre_eV": -1.88, "lower_mark_eV": -4.3, "upper_mark_eV": -0.4}}, "shares_within_0.3_eV_of_the_valence_band_top_percent": {"O 2p": 95, "Ac 5f": 1, "Ac 6d": 1, "the rest": 2}, "shares_within_0.3_eV_of_the_conduction_band_bottom_percent": {"Ac 6d": 4, "O 2p": 4, "Ac 5f": 3, "Si 3p": 1, "the rest": 88}, "shares_of_the_highest_filled_state_percent": {"O 2p": 95, "Ac 5f": 1, "Ac 6d": 1, "the rest": 3}, "shares_of_the_lowest_empty_state_percent": {"Ac 6d": 3, "Ac 5f": 3, "O 2p": 2, "the rest": 92}}, "structure": {"cell": {"a": 10.488, "b": 7.342, "c": 4.764}, "sites": [["Li", "4a", 0, 0, 0], ["Ac", "4c", 0.2039, 0.25, 0.3447], ["Si", "4c", 0.4292, 0.25, 0.8345], ["O", "4c", 0.0725, 0.25, 0.8006], ["O", "4c", 0.4409, 0.25, 0.1734], ["O", "8d", 0.15, 0.573, 0.2183]], "relaxed_in": "r²SCAN", "starting_structure": "a guess, made by putting other elements into another crystal's structure, and relaxing or resizing it with learned potentials"}, "ground_state": {"method": "r²SCAN", "program": "our DFT code", "energy_above_hull_meV_per_atom": 27, "magnetic_order": "none"}, "notes_on_the_results": {"notes": ["The rest of the states lies in shells that aren't named, such as most elements' outer s, or in no orbital, as between the atoms. At the conduction-band bottom it is so large that the named shells are a poor description. Most metals' empty p shells aren't projected on, so their neighbours' counts and shares take in part of that weight.", "The remaining notes are on the crystal's structure and ground state.", "The crystal lies 27 meV per atom above another structure of this formula, one from our own calculations in space group Cc."]}, "run_times": {"this_property": ["Our DFT code, r²SCAN single point with density of states (28 atoms, 72 k-points, 576-point k-mesh for the density of states): 93 s on 16 vCPUs (Intel Xeon)."]}}